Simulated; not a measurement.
{"formula": "Fr2NiVS4", "space_group": "Fddd", "property": "magnetic ground state among collinear orders", "method": {"name": "r²SCAN+rVV10", "program": "dft", "known_error": "On insulators without a U in our tests, it told rightly whether a magnet has a net moment or is an antiferromagnet in 124 of 135, missed measured ordered moments by 0.4 μB on average, and gave an order to 9 of 22 that really have none."}, "notes": ["The moments are spins alone, and a site's is that within a sphere whose radius is about 0.4 of its atom's shortest bond.", "The values with spin–orbit coupling rest on a further run, with no atom moved and the spins started along c. All the others leave it out.", "Nearly all the compounds of Fr from which the hull is built are copies of like elements' compounds, so a missing competing phase is likelier than usual.", "r²SCAN's large moments can open a gap in a chalcogenide or pnictide of Fe, Co or Ni that is really a metal, as FeSe is, though a real gap may also be over twice as wide."], "caution": "Some of these results are doubtful; see the notes after them.", "values": {"magnetic_order": "antiferromagnetic", "kind_of_order_is_decided_in_this_method": true, "net_moment_μB_per_formula_unit": 0.0, "site_moments_μB": {"Ni": [0.77, -0.77], "S": [0.04, -0.04]}, "with_spin_orbit": {"sizes_of_spin_moments_μB": {"Ni": 0.77}}, "without_it_on_the_same_k_points": {"sizes_of_spin_moments_μB": {"Ni": 0.77}}, "list_of_orders": [{"order": "the ground state's order (spins opposed in all of the Ni–Ni pairs at 5.41 Å and 1/4 at 7.17 Å)", "energy_meV_per_magnetic_atom": -3.0}, {"order": "spins opposed in none of the Ni–Ni pairs at 5.41 Å and all at 7.17 Å", "energy_meV_per_magnetic_atom": -2.6}, {"order": "spins opposed in all of the Ni–Ni pairs at 5.41 Å and 3/4 at 7.17 Å", "energy_meV_per_magnetic_atom": -1.8}, {"order": "spins opposed in none of the Ni–Ni pairs at 5.41 Å and half at 7.17 Å", "energy_meV_per_magnetic_atom": -0.8}, {"order": "parallel spins", "energy_meV_per_magnetic_atom": 0}]}, "structure": {"origin_choice": 2, "cell": {"a": 5.413, "b": 14.255, "c": 24.309}, "sites": [["Fr", "16g", 0.125, 0.125, 0.3003], ["Ni", "8a", 0.125, 0.125, 0.125], ["V", "8b", 0.125, 0.125, 0.625], ["S", "32h", 0.1159, 0.2858, 0.8262]], "relaxed_in": "r²SCAN+rVV10", "starting_structure": "a guess, made by putting other elements into another crystal's structure, with its cell estimated from like compounds, by learned potentials and a fit to DFT's volumes"}, "ground_state": {"method": "r²SCAN+rVV10", "program": "dft", "energy_above_hull_meV_per_atom": 0}, "notes_on_the_results": {"notes": ["By their coarse meshes of k-points, the list's energies can be several meV off.", "Spins are opposed in all of the Ni–Ni pairs at 5.41 Å and in 1/4 at 7.17 Å. The spins form (111) layers 1.2 to 3.7 Å apart, two up and two down.", "This is the lowest state found from six collinear starts. The list's distances and energies, per Ni, are from rougher runs with fewer k-points, on the structure relaxed from parallel spins. With the full k-points, and relaxed only where that promised a gain, this state lies 3.0 meV per Ni below parallel spins. Relaxing this order promised next to no gain, so its structure is the one to which the parallel start relaxed. The list leaves out the state without moments, which lies at +226."]}}